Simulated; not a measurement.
{"property": "local vibrational modes of a defect", "host": "monoclinic HfO₂", "formula": "HfO2", "defect": "Zr on a site of Hf paired with an interstitial H", "symbol": "Zr_Hf–H_i", "charge": "+1", "space_group_of_the_host": "P2_1/c", "series": ["Local modes of an interstitial H paired with another defect, in monoclinic HfO₂", "Local modes of Zr_Hf–H_i in monoclinic HfO₂, by charge", "Local modes of Zr_Hf–H_i(+1) across hosts"], "method": "Every value is calculated by DFT, and not measured, in the plane-wave PAW program VASP 6.6.1, and is in the meta-GGA r²SCAN unless it's under another method's name. The cell has 96 sites, on the lattice of r²SCAN in our DFT code, with one mean-value k-point, a cutoff of 500 eV and the PAW files H_GW, Hf_sv_GW, O_GW_new and Zr_sv_GW. Its charge has a uniform background, and its forces no correction for that. Each run began with a rough one in PBEsol, from neutral atoms, whose mismatch in charge can set off a BRMIX warning there. The form and spin that it starts from were the lowest at this charge in HSE06, in a search of many sites, shapes and spins in our DFT code, on an earlier build, in which this charge is stable for some Fermi levels. That leaves out states whose carrier spreads into the host's bands. Such a search misses a lower form in about 4% of cases. r²SCAN relaxed that start, and moved the light atom (H#1) by ±0.02 Å along three axes. The other force constants began as the perfect supercell's in r²SCAN, with guessed springs for new bonds. Those that a local mode needs were then calculated, by further moves along it, until at least 95% of it lay along calculated moves. That analysis is by our own code. To compare methods, the screened hybrid HSE06 and the GGAs PBEsol and RPBE were each set to relax the defect in that cell, and to move it there along the highest of those modes, up to three (only the highest of a degenerate set), allowing for a small change in their shape. All keep that one lattice. Each method's own would change its values. A stretch's anharmonic levels solve Schrödinger's equation on r²SCAN's curve along that mode alone. That leaves out its coupling to bends, rotation and the neighbours' own motion, which matters most for H between two atoms or in a strong hydrogen bond. There is no dispersion term, spin–orbit coupling, temperature or zero-point expansion of the lattice.", "lab_check": "For modes of H, r²SCAN passed a check against 43 measured lines, mostly stretches, in Si, Ge, III–V and II–VI compounds and oxides. Taking the anharmonic fundamental where one is given, it was 3.3% off on average and 12% at worst, and its changes between defects in one host were 15% off, with the right sign in all 61 that were over 3%. Ten of those stretches have only a harmonic value, which was 5% too high on average. With the same anharmonic shifts, HSE06 was about 4% off (mostly too high), PBEsol 6% (mostly too low) and RPBE 3%. Over both H and heavier atoms, 45 isotope shifts were 4.6% off. Most of the measured lines were read in abstracts, reviews and tables, and no mode in a gap of the host's bands was among them.", "known_error": "In 95 defects in oxides, nitrides and other crystals with wide gaps, a cell of about twice this size changed local modes by 0.5% on average and 2.6% at most, but for one that relaxed otherwise. A 2×2×2 k-mesh changed those of about 120 defects by 0.2% on average and 3% at most. Harder PAW files at 950 eV changed 115 defects' modes by 0.5% on average and 7% at most. Moving every atom changed three defects' by at most 0.2%. A mode near a band's edge can count as local in one cell and not in another, and one can be missed if it's weakly localised, above all in a gap, or if it lies mostly on a displaced neighbour. Under 1,000 cm⁻¹ HSE06's values, which come from its forces, are now and then rough. ", "definitions": "A local mode here lies outside the perfect crystal's phonon bands (over 1% above their top, or in a gap and 2.5% clear of them), and has at least 30% of its kinetic energy on the light atoms and their neighbours. The defect's other atoms may have modes of their own, which are given apart, and only where they were calculated and lie over 2% above the bands. The point group is that of the atoms within about 3 Å of the defect, to 0.05 Å. Modes that it makes degenerate are given as one, at their mean, since the cell's shape and its k-points can split them, and can lower the point group too. Wavenumbers are harmonic unless they're called anharmonic, and are for each element's commonest isotope. Whether a mode shows in infrared absorption or Raman scattering isn't calculated. A light atom's force constants and own wavenumbers are with every other atom held, along its three principal axes, and aren't lines of a spectrum. Its quartiles are those of the wavenumbers among which its kinetic energy along that axis is shared once all atoms move. Inside the host's bands these are rough, since they rest mostly on the perfect crystal's force constants, and are no sharp lines. A small v is a vacancy.", "structure_in_r²SCAN": {"shape": "One H lies between the sites, with 1 O at 0.98 Å. One Zr lies on a 7-fold site of Hf, with 7 O at 2.04 to 2.30 Å and 1 H at 2.63 Å. Those two atoms are 2.63 Å apart.", "point_group": "C1", "atoms_Å": {"H#1": "0.000 0.000 0.000", "O#2": "0.373 -0.771 -0.474", "Hf#3": "2.318 0.209 -0.366", "Zr#4": "-0.318 -0.236 -2.605", "O#5": "0.977 1.625 0.346"}, "largest_force_left_eV/Å": 0.005}, "electrons_in_r²SCAN": {"net_spin_μB": 0, "least_gap_within_one_spin_at_the_k_point_eV": 4.73, "energies_of_other_net_spins_above_it_unrelaxed_eV": {"2 μB": 4.75}}, "top_of_the_host's_phonon_bands_in_r²SCAN": "820 cm⁻¹, from the force constants of a perfect cell of 144 sites. Those lack the long-range field of the longest longitudinal optical waves, which may lie higher, or in a gap. Without that field a gap among the optical bands can also close, and a mode in it then isn't listed.", "local_modes": [{"r²SCAN_wavenumber_cm⁻¹": 3488, "degeneracy": 1, "lies": "325% above the host's phonon bands", "motion": "It mainly stretches O#2–H#1.", "shares_of_its_kinetic_energy": {"H#1": 0.94, "O#2": 0.06}, "moves_for_a_longest_of_1": {"H#1": "-0.42 0.76 0.49", "O#2": "0.02 -0.05 -0.03"}, "changes_of_bonds_with_those_moves": {"H#1–O#2": 1.06, "H#1–Hf#3": 0.42}, "isotopes_in_r²SCAN": [{"change": "D in place of H at H#1", "wavenumber_cm⁻¹": 2536, "shift_cm⁻¹": -952.1, "ratio_of_H's_to_D's": 1.375}, {"change": "¹⁸O in place of ¹⁶O at O#2", "wavenumber_cm⁻¹": 3478, "shift_cm⁻¹": -10.9}], "anharmonic_in_r²SCAN": {"fundamental_cm⁻¹": 3293, "change_from_the_harmonic_%": -5.6, "first_overtone_cm⁻¹": 6381, "fundamental_with_D_cm⁻¹": 2434, "ratio_of_H's_to_D's": 1.353, "change_in_O#2–H#1_in_Å_and_energy_in_eV": ["-0.257 2.875", "-0.128 0.487", "0.000 0.000", "0.128 0.259", "0.257 0.780", "0.385 1.336", "0.513 1.832"], "notes": ["Of the terms that are left out, the neighbours' giving way to its mean pull would by itself lower it by roughly 2%."]}, "by_method_cm⁻¹": {"r²SCAN": 3488, "HSE06": 3554, "PBEsol": 3251, "RPBE": 3420}, "methods'_range_as_%_of_their_mean": 8.8}, {"r²SCAN_wavenumber_cm⁻¹": 952, "degeneracy": 1, "lies": "16% above the host's phonon bands", "motion": "H#1 moves across its bond to O#2: a bend, or wag.", "shares_of_its_kinetic_energy": {"H#1": 0.89, "O#2": 0.07}, "moves_for_a_longest_of_1": {"H#1": "-0.82 -0.54 0.20", "O#2": "0.04 0.05 0.00"}, "changes_of_bonds_with_those_moves": {"H#1–Hf#3": 0.89}, "isotopes_in_r²SCAN": [{"change": "D in place of H at H#1", "no_value": "It then mixes with other modes, or no longer counts as local."}, {"change": "¹⁸O in place of ¹⁶O at O#2", "wavenumber_cm⁻¹": 948, "shift_cm⁻¹": -3.3}], "by_method_cm⁻¹": {"r²SCAN": 952, "HSE06": 983, "PBEsol": 926, "RPBE": 917}, "methods'_range_as_%_of_their_mean": 7.0}], "light_atoms_in_r²SCAN": [{"atom": "H#1", "neighbours_Å": {"O#2": 0.979, "Hf#3": 2.356}, "angle_between_them_°": 68, "nearest_N_O_or_F_that_it_faces": "O#5, at 1.93 Å from it and 2.60 Å from O#2, with an angle of 124° at the H", "principal_axes": [{"axis": "-0.42 0.76 0.49", "force_constant_eV/Å²": 42.6, "own_wavenumber_cm⁻¹": 3390, "quartiles_cm⁻¹": [3490, 3490, 3490]}, {"axis": "0.81 0.56 -0.17", "force_constant_eV/Å²": 3.12, "own_wavenumber_cm⁻¹": 917, "quartiles_cm⁻¹": [950, 950, 950]}, {"axis": "0.41 -0.33 0.85", "force_constant_eV/Å²": 2.02, "own_wavenumber_cm⁻¹": 739, "quartiles_cm⁻¹": [740, 770, 790]}], "harmonic_zero_point_energy_saved_by_D_meV": 89}], "bonds_by_method_Å": {"H#1–O#2": {"r²SCAN": 0.979, "HSE06": 0.975, "PBEsol": 0.999, "RPBE": 0.984}, "H#1···O#5": {"r²SCAN": 1.927, "HSE06": 1.918, "PBEsol": 1.86, "RPBE": 1.929}}, "host_crystal": {"primitive_cell_Å": ["5.1136 0.0000 -0.0068", "0.0000 5.1816 0.0000", "-0.8647 0.0000 5.2237"], "supercell_matrices": {"96 sites": [[0, 0, -2], [2, 0, 1], [-1, -2, 0]]}}, "run_times": ["r²SCAN relaxation, force constants and local modes, in VASP, in the small cell (97 atoms): 2,769 s on 16 vCPUs (Intel Xeon).", "HSE06 relaxation and displacements, in VASP, in the small cell (97 atoms): 4,488 s on 32 vCPUs (AMD EPYC).", "PBEsol relaxation and displacements, in VASP, in the small cell (97 atoms): 686 s on 16 vCPUs (AMD EPYC).", "RPBE relaxation and displacements, in VASP, in the small cell (97 atoms): 636 s on 16 vCPUs (AMD EPYC).", "r²SCAN single point at another spin, in VASP, in the small cell (97 atoms): 292 s on 32 vCPUs (AMD EPYC)."]}